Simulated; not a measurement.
{"reaction": "WOCl4 + SiHCl → WO(SiHCl2)Cl3", "what": "Insertion in the gas: SiHCl inserts into the W–Cl bond.", "about": "One reaction of two uncharged molecules in the gas. The first is a precursor for atomic layer or chemical vapour deposition, a fragment of one or the product of its earlier exchanges, and the other a co-reactant, etchant, by-product or radical that it may meet. Such reactions run where doses overlap, and are only analogues of those on a surface. The reaction was listed by rule, so the same pair may react faster in another way, and its molecules may never have been made. Each is taken as a monomer, though some, such as BH3 and many of Al's, dimerise. Formulas show which atoms are joined, and no multiple bonds.", "method": {"program": "PySCF 2.15.1, in Gaussian basis sets with density fitting. Elements beyond Kr have scalar-relativistic core potentials, and lighter ones no relativity.", "search": "The learned potential OrbMol-v2 searched each molecule's shapes, conformers and spins. It sought the path from random guesses with the bonds half made, and by drawing the free molecules together, and followed each saddle down on both sides. Isomers of one complex are taken to interconvert freely.", "structures": "The lowest few forms of each molecule and the lowest path's saddles were relaxed in ωB97X-D3(BJ), in def2-TZVP with def2-SVP on C and H. So were that path's intermediates, and the reactants' complex and the deepest one where the potential binds them by over 34 kJ/mol, in one whole spin. That functional also gave the harmonic vibrations (by finite differences), the dipoles, the Mayer bond orders and the Hirshfeld charges, whose free atoms are spherical, spin-restricted Hartree–Fock ones.", "energies": "Single points on those structures in def2-TZVPD, with no counterpoise correction. ωB97M-V is the main method, and each molecule has the spin that is lowest in it. Open shells are unrestricted, and so is a singlet saddle, pair's complex or molecule with a partly filled d shell, where ωB97X-D3(BJ) finds that lower. Those states were tested for stability only in that functional, from which the others start. The d⁰ molecules of Cr, Ru and Os were tested too, unless a doubt says otherwise, but are taken as open shells only where all four functionals prefer that by 8 kJ/mol or more, since exact exchange favours it. Other singlet molecules are restricted and untested. r²SCAN has no exact exchange, and usually puts barriers too low. Spin–orbit coupling is left out, but for the levels of free O, OH and halogen atoms, which are from separate first-order PBE0 runs in our DFT code.", "CCSD(T)": "On restricted Hartree–Fock orbitals with a frozen core, in def2-TZVPP, plus MP2's change on going to def2-QZVPP. It isn't extrapolated to a complete basis. Transition metals' outer s and p shells, and the d shells of Ga to Br and In to I, are correlated in these valence bases with no counterpoise correction, which overbinds their saddles and complexes (by up to 26 kJ/mol, or 39%, in a few tests in MP2).", "thermal_terms": "Ideal gases at 1 bar, of rigid rotors with unscaled harmonic vibrations, each in one conformer. The entropy of modes under about 100 cm⁻¹ is damped by Grimme's formula. All the methods share these terms.", "rates": "Transition-state theory from the free reactants over each saddle, with Eckart's tunnelling. That is in series with their meeting, as hard spheres 5 Å across, and with the products' parting, by detailed balance with such a meeting (or for a single product, with its falling apart at kT/h). They're forward rates, in the limit of high pressure, with any complex in a steady state. An error of 10 kJ/mol changes one eightfold at 300 °C. The shared entropies' error can be tenfold too, and isn't in the spread."}, "known_errors": ["Against measurements on small molecules, ωB97M-V missed three of our five marks. Its reaction enthalpies are off by 7 kJ/mol on average (8%) in 27 cases with no transition metal, which passed, and by 20 (24%) in 14 with one, which missed. Its 16 rates of abstraction are off threefold on average, which passed. Its 12 other rates are off twentyfold, and their changes between like cases by 106%, which missed. The worst are its only two of transition metals: Ti(NMe2)4 with NH3 is ten million times too slow, for no known reason, and Fe(CO)4 with H2, which changes spin, 20,000 times too fast. Its 20 activation energies are off by 7 kJ/mol (42%), which missed. In that order CCSD(T), which lacks that Ti case, is off by 6%, 16%, elevenfold, eightfold and 21%. Four more cases have no calculated rate. Nearly all the rates are of silanes and germanes, and none is of Mo, W, Ru, Rh or Ir, nor of an exchange between centres, a silylation, an addition to an oxo or a transfer of O.", "In 47 random cases with a rate, most of them small, a separate search from other random starts gave one over ten times higher in 1 (2%), by 300,000 times, and over ten times lower in 2.", "DFT refines only the potential's lowest saddle for a stage, unless that fails. "], "molecules": {"WOCl4": {"spin": "singlet", "reacting_bonds": ["W–Cl 2.28 Å, order 1.10"], "charges_e": ["W +0.69"], "dipole_D": 0.46, "symmetry_number": 4}, "SiHCl": {"spin": "singlet", "dipole_D": 1.05, "symmetry_number": 1}, "WO(SiHCl2)Cl3": {"spin": "singlet", "reacting_bonds": ["W–Si 2.56 Å, order 0.83", "Si–Cl 2.04 Å, order 1.19"], "charges_e": ["W +0.57", "Si +0.21"], "dipole_D": 0.49, "symmetry_number": 1}}, "the_parted_bond_in_the_product": "W–Cl 3.92 Å, order 0.03", "reaction_enthalpy_at_298_K_kJ_mol": {"ωB97M-V": -217.8, "PW6B95-D3(BJ)": -219.6, "PBE0-D3(BJ)": -231.0, "r²SCAN-D4": -222.3, "CCSD(T)": -215.6, "range": "15.4 kJ/mol, 7% of their mean size", "signs": "agree"}, "of_which_zero_point_kJ_mol": 11.3, "reaction_entropy_at_298_K_J_mol_K": -160.2, "ωB97M-V_reaction_free_energy_at_1_bar_kJ_mol": {"100 °C": -157.3, "200 °C": -140.3, "300 °C": -123.4, "400 °C": -106.5}, "paths": [{"whole_spin": "singlet", "tries": 64, "path": "The lowest found. A lower one may exist.", "stages": [{"no_barrier": "On the potential the free reactants can fall together into the product with no barrier. ωB97X-D3(BJ) single points at 21 places on that approach, from +1 to -268 kJ/mol over those molecules in their lowest spins, show none over 4 kJ/mol, though one between two of them wouldn't show, and that functional and basis tend to bind more than ωB97M-V does."}], "lowest_complexes_found": [{"what": "the reactants' complex", "enthalpy_over_the_free_reactants_at_298_K_kJ_mol": {"ωB97M-V": -68.1, "PW6B95-D3(BJ)": -80.1, "PBE0-D3(BJ)": -80.5, "r²SCAN-D4": -76.9, "range": "12.4 kJ/mol, 16% of their mean size", "signs": "agree"}, "entropy_at_298_K_J_mol_K": -163.4, "parting": ["W–Cl 2.43 Å, order 0.65"], "forming": ["W–Si 3.19 Å, order 0.18", "Si–Cl 2.39 Å, order 0.57"], "other_bonds_between_the_two": ["W–H 2.05 Å, order 0.29"], "charge_on_the_first_reactants_atoms_e": 0.11}]}], "rates": {"no_saddle": "The methods enter only by the reaction's free energy, so their agreement says nothing of the rate's error.", "°C": [100, 200, 300, 400], "log10_rate_constant_cm3_per_molecule_and_s": {"hard spheres": [-9.5, -9.5, -9.4, -9.4]}, "ωB97M-V_log10_chance_per_collision": [0.0, 0.0, 0.0, 0.0], "ωB97M-V_limited_at_300_°C_by": "the reactants' meeting, so this is only a ceiling, and the need to line up can make the real rate far lower"}, "doubts": ["A single product has to lose its energy in collisions, so at a reactor's low pressure the rate can be far lower, or the product may fall apart in another way."], "run_times": ["search over shapes, conformers and spins, with the learned potential OrbMol-v2, 3 runs (3 to 9 atoms): 14 to 37 s each on 4 vCPUs (AMD EPYC, Intel Xeon).", "ωB97X-D3(BJ) relaxations and vibrations, and single points in four functionals, in PySCF (6 atoms): 356 s on 8 vCPUs (AMD EPYC).", "ωB97X-D3(BJ) relaxations and vibrations, and single points in four functionals, in PySCF (3 atoms): 33 s on 4 vCPUs (AMD EPYC).", "ωB97X-D3(BJ) relaxations and vibrations, and single points in four functionals, in PySCF (9 atoms): 972 s on 16 vCPUs (Intel Xeon).", "search for a reaction's path, with the learned potential OrbMol-v2 (9 atoms): 151 s on 16 vCPUs (AMD EPYC).", "ωB97X-D3(BJ) single points along a path, in PySCF (9 atoms): 601 s on 16 vCPUs (AMD EPYC).", "ωB97X-D3(BJ) relaxation of a complex, its vibrations, and single points in four functionals, in PySCF (9 atoms): 1,204 s on 16 vCPUs (AMD EPYC).", "CCSD(T) in a triple-zeta basis, and MP2 in that and a quadruple-zeta one, in PySCF (6 atoms): 892 s on 8 vCPUs (AMD EPYC).", "CCSD(T) in a triple-zeta basis, and MP2 in that and a quadruple-zeta one, in PySCF (3 atoms): 40 s on 4 vCPUs (AMD EPYC).", "CCSD(T) in a triple-zeta basis, and MP2 in that and a quadruple-zeta one, in PySCF (9 atoms): 2,270 s on 16 vCPUs (Intel Xeon)."]}